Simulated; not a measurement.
{"formula": "Li3CmTe3", "space_group": "R-3", "property": "magnetic ordering temperature, exchange couplings and magnons", "method": {"name": "r²SCAN+rVV10 fit to collinear orders' energies, with a classical Monte Carlo", "program": "The DFT code and UppASD 6.0.2", "known_error": "Our tests had too few crystals with such spins to give its error."}, "notes": ["The couplings are from the energies of collinear orders, with the relaxed crystal held. 13 runs were made, in cells of up to 28 atoms. The k-meshes have 16 to 27 points.", "The Curie–Weiss temperature is much rougher than an ordering temperature, and can have the wrong sign where couplings compete.", "With the same couplings, quantum spins S would have mean-field and Curie–Weiss temperatures (S + 1)/S times as large as these classical ones.", "The remaining notes are on the crystal's structure and ground state.", "Nearly all the compounds of Cm from which the hull is built are copies of like elements' compounds, so a missing competing phase is likelier than usual.", "The gap in r²SCAN+rVV10 is typically 20 to 30% too narrow, by our tests.", "With spin–orbit coupling a gap in r²SCAN+rVV10 is usually too narrow, so it needn't be nearer the real one than the gap without.", "r²SCAN+rVV10 can choose the wrong magnetic order, or give one to a crystal that really has none."], "values": {"neel_temperature_K": null}, "structure": {"cell": {"a": 7.888, "c": 21.867}, "sites": [["Li", "18f", 0.0058, 0.317, 0.1223], ["Cm", "6c", 0, 0, 0.3341], ["Te", "18f", 0.0032, 0.3527, 0.9177]], "relaxed_in": "r²SCAN+rVV10", "starting_structure": "a guess, made by putting other elements into another crystal's structure, with its cell estimated from like compounds, by learned potentials and a fit to DFT's volumes"}, "ground_state": {"method": "r²SCAN+rVV10", "program": "dft", "energy_above_hull_meV_per_atom": 25, "magnetic_order": "antiferromagnetic"}, "notes_on_the_results": {"notes": ["Because of the f moments of Cm, none of the figures below is given as a value.", "They are fitted to E = −Σ J e·e over pairs of unit vectors, so a positive J favours parallel spins. There are 6 couplings, out to 9.1 Å, which take in those of longer bonds. Of the couplings, 2 are too small to tell from none, and taken as none. The fit misses the energies by 0.02 meV per spin, where those energies span 5.6 meV per spin. The spins are Cm 7.0 μB, by the orders' net moments. Spin–orbit coupling is left out, and the functional describes the f moments of Cm badly, so what follows may be far from the truth.", "The chief couplings in meV, each with the first atom's number of such neighbours and how their spins lie: Cm–Cm −1.80 (3 at 4.55 Å, opposed), −0.04 (6 at 7.89 Å, parallel), −0.07 (3 at 8.62 Å, opposed), +0.02 (3 at 9.11 Å, opposed).", "All of one atom's couplings add up to: Cm +5.32 meV. In such a sum each counts as positive where it favours this order. In the model, parallel spins lie 5.6 meV per spin above this order, with the structure held.", "In the model this order is stable against every small turn, so no spiral, canting or other order lies lower.", "In a classical Monte Carlo (UppASD) it orders at 10 K, against 21 K in mean field. The Curie–Weiss temperature is −23 K for these classical spins.", "Magnons, by UppASD's linear spin-wave theory without anisotropy: their band is 1.5 meV wide, and long waves travel at 0.71 km/s in the fastest direction and 0.35 in the slowest."]}, "run_times": {"this_property": ["r²SCAN+rVV10 single point, 2 runs (14 atoms, 3×3×3 k-mesh, spin-polarised): 52 to 93 s each on 4 vCPUs (Intel Xeon).", "r²SCAN+rVV10 single point, 11 runs (28 atoms, spin-polarised): from 40 s (16 k-points) to 2.5 min (18 k-points) on 16 vCPUs, summing to 13 min.", "UppASD, classical Heisenberg Monte Carlo temperature scan with the model's ground state and spin waves (2 spins and 15 couplings per cell, supercells of some thousands of spins): 18 s on 16 vCPUs (AMD EPYC).", "Together these used 3.7 vCPU-hours."]}}